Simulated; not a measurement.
{"reaction": "MoCl4 + CH3CH2OH → Mo(CH3CH2O)Cl3 + HCl", "what": "Protolysis in the gas: the CH3CH2O of CH3CH2OH takes the place of Cl on Mo, and that leaves with its H.", "about": "One reaction of two uncharged molecules in the gas. The first is a precursor for atomic layer or chemical vapour deposition, a fragment of one or the product of its earlier exchanges, and the other a co-reactant, etchant, by-product or radical that it may meet. Such reactions run where doses overlap, and are only analogues of those on a surface. The reaction was listed by rule, so the same pair may react faster in another way, and its molecules may never have been made. Each is taken as a monomer, though some, such as BH3 and many of Al's, dimerise. Formulas show which atoms are joined, and no multiple bonds.", "method": {"program": "PySCF 2.15.1, in Gaussian basis sets with density fitting. Elements beyond Kr have scalar-relativistic core potentials, and lighter ones no relativity.", "search": "The learned potential OrbMol-v2 searched each molecule's shapes, conformers and spins. It sought the path from random guesses with the bonds half made, and by drawing the free molecules together, and followed each saddle down on both sides. Isomers of one complex are taken to interconvert freely.", "structures": "The lowest few forms of each molecule and the lowest path's saddles were relaxed in ωB97X-D3(BJ), in def2-TZVP with def2-SVP on C and H. So were that path's intermediates, and the reactants' complex and the deepest one where the potential binds them by over 34 kJ/mol, in one whole spin. That functional also gave the harmonic vibrations (by finite differences), the dipoles, the Mayer bond orders and the Hirshfeld charges, whose free atoms are spherical, spin-restricted Hartree–Fock ones.", "energies": "Single points on those structures in def2-TZVPD, with no counterpoise correction. ωB97M-V is the main method, and each molecule has the spin that is lowest in it. Open shells are unrestricted, and so is a singlet saddle, pair's complex or molecule with a partly filled d shell, where ωB97X-D3(BJ) finds that lower. Those states were tested for stability only in that functional, from which the others start. The d⁰ molecules of Cr, Ru and Os were tested too, unless a doubt says otherwise, but are taken as open shells only where all four functionals prefer that by 8 kJ/mol or more, since exact exchange favours it. Other singlet molecules are restricted and untested. r²SCAN has no exact exchange, and usually puts barriers too low. Spin–orbit coupling is left out, but for the levels of free O, OH and halogen atoms, which are from separate first-order PBE0 runs in our DFT code.", "CCSD(T)": "On restricted Hartree–Fock orbitals with a frozen core, in def2-TZVPP, plus MP2's change on going to def2-QZVPP. It isn't extrapolated to a complete basis. Transition metals' outer s and p shells, and the d shells of Ga to Br and In to I, are correlated in these valence bases with no counterpoise correction, which overbinds their saddles and complexes (by up to 26 kJ/mol, or 39%, in a few tests in MP2).", "thermal_terms": "Ideal gases at 1 bar, of rigid rotors with unscaled harmonic vibrations, each in one conformer. The entropy of modes under about 100 cm⁻¹ is damped by Grimme's formula. All the methods share these terms.", "rates": "Transition-state theory from the free reactants over each saddle, with Eckart's tunnelling. That is in series with their meeting, as hard spheres 5 Å across, and with the products' parting, by detailed balance with such a meeting (or for a single product, with its falling apart at kT/h). They're forward rates, in the limit of high pressure, with any complex in a steady state. An error of 10 kJ/mol changes one eightfold at 300 °C. The shared entropies' error can be tenfold too, and isn't in the spread."}, "known_errors": ["Against measurements on small molecules, ωB97M-V missed three of our five marks. Its reaction enthalpies are off by 7 kJ/mol on average (8%) in 27 cases with no transition metal, which passed, and by 20 (24%) in 14 with one, which missed. Its 16 rates of abstraction are off threefold on average, which passed. Its 12 other rates are off twentyfold, and their changes between like cases by 106%, which missed. The worst are its only two of transition metals: Ti(NMe2)4 with NH3 is ten million times too slow, for no known reason, and Fe(CO)4 with H2, which changes spin, 20,000 times too fast. Its 20 activation energies are off by 7 kJ/mol (42%), which missed. In that order CCSD(T), which lacks that Ti case, is off by 6%, 16%, elevenfold, eightfold and 21%. Four more cases have no calculated rate. Nearly all the rates are of silanes and germanes, and none is of Mo, W, Ru, Rh or Ir, nor of an exchange between centres, a silylation, an addition to an oxo or a transfer of O.", "In 47 random cases with a rate, most of them small, a separate search from other random starts gave one over ten times higher in 1 (2%), by 300,000 times, and over ten times lower in 2.", "DFT refines only the potential's lowest saddle for a stage, unless that fails. "], "molecules": {"MoCl4": {"spin": "triplet", "other_spins_over_it_kJ_mol": {"singlet, as one determinant that mixes spins (⟨S²⟩ is 1.00 in ωB97M-V), so the pure spin's gap can be twice this": {"ωB97M-V": 33.9, "PW6B95-D3(BJ)": 32.3, "PBE0-D3(BJ)": 35.2, "r²SCAN-D4": 42.2}}, "reacting_bonds": ["Mo–Cl 2.22 Å, order 1.12"], "charges_e": ["Mo +0.61"], "dipole_D": 0.01, "symmetry_number": 12}, "CH3CH2OH": {"spin": "singlet", "reacting_bonds": ["H–O 0.96 Å, order 0.98"], "dipole_D": 1.66, "symmetry_number": 1}, "Mo(CH3CH2O)Cl3": {"spin": "triplet", "other_spins_over_it_kJ_mol": {"singlet, as one determinant that mixes spins (⟨S²⟩ is 1.00 in ωB97M-V), so the pure spin's gap can be twice this": {"ωB97M-V": 33.7, "PW6B95-D3(BJ)": 31.7, "PBE0-D3(BJ)": 34.6, "r²SCAN-D4": 41.0}}, "reacting_bonds": ["Mo–O 1.83 Å, order 1.06"], "charges_e": ["Mo +0.66"], "dipole_D": 4.29, "symmetry_number": 1}, "HCl": {"spin": "singlet", "reacting_bonds": ["H–Cl 1.28 Å, order 0.99"], "dipole_D": 1.26, "symmetry_number": 1}}, "reaction_enthalpy_at_298_K_kJ_mol": {"ωB97M-V": 4.4, "PW6B95-D3(BJ)": 10.5, "PBE0-D3(BJ)": 11.3, "r²SCAN-D4": 8.2, "CCSD(T)": 4.3, "range": "7.0 kJ/mol, of values near zero", "signs": "agree"}, "of_which_zero_point_kJ_mol": -10.5, "reaction_entropy_at_298_K_J_mol_K": -2.9, "ωB97M-V_reaction_free_energy_at_1_bar_kJ_mol": {"100 °C": 6.0, "200 °C": 7.0, "300 °C": 8.0, "400 °C": 8.9}, "paths": [{"whole_spin": "triplet", "tries": 264, "path": "The lowest found. A lower one may exist.", "stages": [{"saddle_between": "the reactants' complex and the products' complex, by descents in DFT", "imaginary_mode_cm-1": "800i", "enthalpy_over_the_free_reactants_at_298_K_kJ_mol": {"ωB97M-V": -11.0, "PW6B95-D3(BJ)": -3.1, "PBE0-D3(BJ)": -11.3, "r²SCAN-D4": -15.9, "range": "12.8 kJ/mol, 124% of their mean size", "signs": "agree"}, "of_which_zero_point_kJ_mol": -8.9, "entropy_at_298_K_J_mol_K": -163.2, "parting": ["Mo–Cl 2.60 Å, order 0.51", "H–O 1.32 Å, order 0.28"], "forming": ["Mo–O 1.93 Å, order 0.76", "H–Cl 1.47 Å, order 0.63"], "charge_on_the_first_reactants_atoms_e": -0.1, "spin_on_them": 1.95, "structure_Å": "Mo 0.00 0.00 0.00; Cl 1.27 -1.09 1.47; Cl -1.08 1.32 1.51; Cl -1.80 -1.05 -0.79; Cl 1.46 -0.84 -1.98; C 2.02 3.04 0.35; H 2.17 4.11 0.56; H 2.97 2.62 -0.01; H 1.74 2.54 1.29; C 0.92 2.87 -0.68; H -0.04 3.25 -0.32; H 1.17 3.36 -1.63; O 0.74 1.47 -1.00; H 1.36 0.61 -1.79"}], "lowest_complexes_found": [{"what": "the reactants' complex", "enthalpy_over_the_free_reactants_at_298_K_kJ_mol": {"ωB97M-V": -82.1, "PW6B95-D3(BJ)": -73.8, "PBE0-D3(BJ)": -74.6, "r²SCAN-D4": -75.0, "range": "8.3 kJ/mol, 11% of their mean size", "signs": "agree"}, "entropy_at_298_K_J_mol_K": -152.5, "parting": ["Mo–Cl 2.26 Å, order 1.02", "H–O 0.97 Å, order 0.94"], "forming": ["Mo–O 2.24 Å, order 0.27", "H–Cl 2.67 Å, order 0.00"], "charge_on_the_first_reactants_atoms_e": -0.2, "spin_on_them": 1.96}]}], "rates": {"°C": [100, 200, 300, 400], "log10_rate_constant_cm3_per_molecule_and_s": {"ωB97M-V": [-13.4, -13.6, -13.7, -13.7], "PW6B95-D3(BJ)": [-14.6, -14.5, -14.4, -14.3], "PBE0-D3(BJ)": [-13.4, -13.6, -13.6, -13.7], "r²SCAN-D4": [-12.8, -13.1, -13.2, -13.3], "range": [1.8, 1.4, 1.2, 1.0]}, "ωB97M-V_log10_chance_per_collision": [-4.0, -4.2, -4.3, -4.4], "ωB97M-V_limited_at_300_°C_by": "a saddle", "ωB97M-V_tunnelling_factor_at_the_highest_saddle": [1.0, 1.0, 1.0, 1.0]}, "doubts": ["Some of these results are doubtful; see the notes after them."], "notes_on_the_results": {"doubts": ["Its highest saddle lies below the free reactants in electronic energy, where transition-state theory overstates the rate. No barrier was sought on the way into the complex before it."]}, "run_times": ["search over shapes, conformers and spins, with the learned potential OrbMol-v2, 4 runs (2 to 12 atoms): 10 to 51 s each on 4 vCPUs (AMD EPYC, Intel Xeon).", "ωB97X-D3(BJ) relaxations and vibrations, and single points in four functionals, in PySCF, 2 runs (5 to 12 atoms): 1,090 to 2,832 s each on 16 vCPUs (AMD EPYC).", "ωB97X-D3(BJ) relaxations and vibrations, and single points in four functionals, in PySCF, 2 runs (2 to 9 atoms): 8 to 112 s each on 4 vCPUs (AMD EPYC, Intel Xeon).", "search for a reaction's path, with the learned potential OrbMol-v2, 2 runs (14 atoms): 302 to 503 s each on 16 vCPUs (AMD EPYC).", "ωB97X-D3(BJ) saddle search and vibrations, and single points in four functionals, in PySCF (14 atoms): 5,964 s on 8 vCPUs (AMD EPYC).", "ωB97X-D3(BJ) relaxation of a complex, its vibrations, and single points in four functionals, in PySCF (14 atoms): 2,186 s on 8 vCPUs (AMD EPYC).", "CCSD(T) in a triple-zeta basis, and MP2 in that and a quadruple-zeta one, in PySCF (5 atoms): 1,144 s on 16 vCPUs (Intel Xeon).", "CCSD(T) in a triple-zeta basis, and MP2 in that and a quadruple-zeta one, in PySCF, 2 runs (2 to 9 atoms): 4 to 73 s each on 4 vCPUs (AMD EPYC, Intel Xeon).", "CCSD(T) in a triple-zeta basis, and MP2 in that and a quadruple-zeta one, in PySCF (12 atoms): 11,514 s on 32 vCPUs (AMD EPYC)."]}